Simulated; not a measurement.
{"subject": "Diffusion of Pd along the Σ11 (113)[1-10] symmetric tilt boundary of Rh (fcc)", "series": ["Solutes and the host's own atoms diffusing along the Σ11 (113)[1-10] symmetric tilt boundary of Rh (fcc), in which the moving element changes", "Diffusion of Pd along grain boundaries of Rh (fcc), in which the boundary changes", "Diffusion of Pd along the Σ11 (113)[1-10] symmetric tilt boundary of metals, in which the host changes"], "method": "Plane-wave PAW r²SCAN, at a cutoff of 450 eV, with no spin–orbit coupling, zero-point energy, tunnelling or entropy. The periodic cell has 168 sites and one defect, 8.9 Å from its images. Its size is fixed, as are the atoms at its second boundary, 13.9 Å away. The perfect crystal's cell has 108 sites, and meshes that are about as dense. A learned potential proposed the defect's forms and the hops between them, some of several atoms at once, within about 4.5 Å of the boundary. An optimiser of ours then relaxed on r²SCAN's forces the forms that might be lowest, and the forms and saddles of the lowest routes, aiming at 0.03 eV/Å, on 5 k-points and with a Gaussian smearing of 0.25 eV. Those runs had no spin. It passed by those of the host's hops that the potential, corrected by the case's DFT results, put about 0.3 eV or more under their route's top. Hops in which atoms pass from site to site in a ring round the cell were left out. Each relaxed hop was traced from end to end, in steps that move no atom by more than about 1 Å, so a short one may have no points but its ends and its top. No frequencies were calculated. Each energy is a single point on 24 k-points, with a search for lower electronic states, extrapolated from a smearing of 0.15 eV. There the program solves a few k-points and interpolates to the rest, and the search's trials take a coarser mesh. The other methods are such single points on r²SCAN's deciding structures, on 24 k-points, scaled to their own volume of Rh: PBEsol (360 eV, lengths × 0.9943) and RPBE (360 eV, lengths × 1.0142). Lengths, charges and moments are r²SCAN's. A route is a chain of hops that carries Pd on without end, at least partly along the named direction, and its migration barrier is its highest point over that defect's lowest form. A guest and its vacancy or extra atom travel together, within about half the cell's width, so routes on which they part are left out. Each activation energy counts from the lowest state in its own cell, so where the boundary binds the mover it can have a higher one than the crystal and still carry more. An activation energy adds the cost of forming that defect from the lowest state of Pd in the same cell, with the host's atoms taken from or given to the perfect crystal.", "known_errors": "In random cases without a gap, a second search, twice as hard and on another potential, changed the easiest direction's value by 0.03 eV on average (2% of the mean value), and by over 0.1 eV in 4 of 32, and the other direction's by 0.02 eV on average (1% of the mean value), and by over 0.1 eV in 3 of 32. In tests, mostly of metals' grain boundaries, a new search in a cell of about twice the area changed the easiest direction's value by 0.15 eV on average (8% of the mean value), and by over 0.1 eV in 7 of 12, and the other direction's by 0.13 eV on average (6% of the mean value), and by over 0.1 eV in 3 of 11. One ordered boundary or interface at 0 K isn't a real one, which is more disordered and has many routes.", "lab_check": "This sort missed its lab check, of activation energies in metals. Differences between guests in one metal were off by 0.41 eV, or 148% of their measured size. Differences between metals' self-diffusion were off by 0.50 eV, or 54% of their measured size. Most guests' measurements are of the triple product, which includes segregation, and were compared with the route's top over the guest in the perfect crystal. The median of three of our higher-energy boundaries stood for a polycrystal. Each was taken in its easiest direction, though a real polycrystal needs the harder ones too.", "clean_boundary": {"method": "r²SCAN", "crystal": "fcc", "sigma": 11, "disorientation_deg": 50.48, "energy_J_m2": 0.515, "excess_volume_A": 0.12, "work_of_separation_J_m2": 4.86, "roomiest_hole_radius_A": 2.05, "roomiest_hole_radius_in_the_bulk_A": 1.9, "repeat_in_coincidence_cells": 1, "found_by": "A search of 3,020 trials on interatomic potentials, ranked by the learned PET-MAD, varied the grains' slide, the boundary's number of atoms and its repeat, at the crystal's composition. r²SCAN relaxed the lowest candidates, and this is the lowest of those that ended soundly, or the simplest that ties with it."}, "in_the_perfect_crystal": [{"defect": "Pd on a site", "searched": {"PET-MAD": {"starts": 5, "forms": 1}, "r²SCAN": {"forms": 1}}, "forms": [{"form": "A", "Pd": {"neighbours_A": {"Rh": [2.71, 2.71, 2.71, 2.71, 2.71, 2.71, 2.71, 2.71, 2.71, 2.71, 2.71, 2.71]}, "next_atom_beyond_those_A": 3.79, "Voronoi_volume_A3": 14.0, "from_the_nearest_Rh_site_A": 0.0, "Bader_charge_e": -0.09}, "over_the_lowest_form_eV": {"r²SCAN": 0.0}}], "lowest_form_over_the_lowest_state_of_Pd_here_eV": {"r²SCAN": 0.0, "PBEsol": 0.0, "RPBE": 0.0}}, {"defect": "Pd in place of Rh, with one Rh vacancy", "searched": {"PET-MAD": {"starts": 20, "forms": 5, "paths": 15}, "r²SCAN": {"forms": 4, "paths": 2, "further_tops_looked_at": 4}}, "forms": [{"form": "A", "Pd": {"neighbours_A": {"Rh": [2.66, 2.66, 2.66, 2.66, 2.7, 2.7, 2.73, 2.73, 2.73, 2.73, 2.78]}, "next_atom_beyond_those_A": 3.71, "Voronoi_volume_A3": 15.1, "from_the_nearest_Rh_site_A": 0.08, "Bader_charge_e": -0.08}, "emptiest_Rh_site_before_it_was_emptied": {"neighbours_A": {"Rh": [2.69, 2.69, 2.69, 2.69, 2.69, 2.69, 2.69, 2.69, 2.69, 2.69, 2.69, 2.69]}, "next_atom_beyond_those_A": 3.8, "Voronoi_volume_A3": 13.7}, "nearest_atom_to_that_site_now_A": 2.61, "Pd_to_that_A": 2.61, "over_the_lowest_form_eV": {"r²SCAN": 0.0}}, {"form": "B", "Pd": {"neighbours_A": {"Rh": [2.7, 2.7, 2.7, 2.7, 2.7, 2.71, 2.71, 2.71, 2.72, 2.72, 2.72, 2.72]}, "next_atom_beyond_those_A": 3.79, "Voronoi_volume_A3": 14.1, "from_the_nearest_Rh_site_A": 0.01, "Bader_charge_e": -0.09}, "emptiest_Rh_site_before_it_was_emptied": {"neighbours_A": {"Rh": [2.69, 2.69, 2.69, 2.69, 2.69, 2.69, 2.69, 2.69, 2.69, 2.69, 2.69, 2.69]}, "next_atom_beyond_those_A": 3.8, "Voronoi_volume_A3": 13.7}, "nearest_atom_to_that_site_now_A": 2.63, "Pd_to_that_A": 4.65, "over_the_lowest_form_eV": {"r²SCAN": 0.06}}, {"form": "C", "Pd": {"neighbours_A": {"Rh": [2.7, 2.7, 2.71, 2.71, 2.71, 2.71, 2.71, 2.71, 2.71, 2.71, 2.72, 2.72]}, "next_atom_beyond_those_A": 3.79, "Voronoi_volume_A3": 14.1, "from_the_nearest_Rh_site_A": 0.0, "Bader_charge_e": -0.09}, "emptiest_Rh_site_before_it_was_emptied": {"neighbours_A": {"Rh": [2.69, 2.69, 2.69, 2.69, 2.69, 2.69, 2.69, 2.69, 2.69, 2.69, 2.69, 2.69]}, "next_atom_beyond_those_A": 3.8, "Voronoi_volume_A3": 13.7}, "nearest_atom_to_that_site_now_A": 2.64, "Pd_to_that_A": 6.01, "over_the_lowest_form_eV": {"r²SCAN": 0.1}}], "lowest_form_over_the_lowest_state_of_Pd_here_eV": {"r²SCAN": 1.71, "PBEsol": 1.94, "RPBE": 1.59}, "main_hops": [{"hop": 1, "between_forms": ["A", "A"], "atoms_that_move_A": [["Pd", 2.53]], "Pd_at_the_top": {"neighbours_A": {"Rh": [2.49, 2.49, 2.49, 2.49, 2.92, 2.93, 2.93, 2.93]}, "next_atom_beyond_those_A": 3.52, "Voronoi_volume_A3": 17.5, "Bader_charge_e": -0.01}, "top_over_its_two_ends_eV": {"r²SCAN": [1.47, 1.47]}, "top_over_the_lowest_form_eV": {"r²SCAN": 1.47}}, {"hop": 2, "between_forms": ["A", "B"], "atoms_that_move_A": [["Rh", 2.59]], "Rh_at_the_top": {"neighbours_A": {"Rh": [2.46, 2.46, 2.46, 2.47, 2.89, 2.9, 2.91, 2.92]}, "next_atom_beyond_those_A": 3.49, "Voronoi_volume_A3": 17.2, "Bader_charge_e": 0.08}, "top_over_its_two_ends_eV": {"r²SCAN": [1.86, 1.8]}, "top_over_the_lowest_form_eV": {"r²SCAN": 1.86}}], "lowest_route_in_any_direction": {"hops_in_a_repeat": 7, "repeat_A": 2.69, "highest_hop": 2, "migration_barrier_eV": {"r²SCAN": 1.86, "PBEsol": 2.0, "RPBE": 1.72}}}, {"defect": "Pd as an interstitial, or on a site beside an interstitial Rh atom", "not_calculated": "The learned potential put this defect's forms, and any routes that it found, over 1 eV above another's."}], "at_the_boundary": [{"defect": "Pd on a site", "searched": {"PET-MAD": {"starts": 20, "forms": 4}, "r²SCAN": {"forms": 3}}, "forms": [{"form": "A", "Pd": {"height_A": 0.0, "neighbours_A": {"Rh": [2.71, 2.71, 2.74, 2.74, 2.74, 2.74, 2.74, 2.74, 2.77, 2.77, 2.77, 2.78]}, "next_atom_beyond_those_A": 3.81, "Voronoi_volume_A3": 14.9, "from_the_nearest_Rh_site_A": 0.02, "Bader_charge_e": -0.09}, "over_the_lowest_form_eV": {"r²SCAN": 0.0}}, {"form": "B", "Pd": {"height_A": 1.25, "neighbours_A": {"Rh": [2.55, 2.68, 2.68, 2.68, 2.68, 2.69, 2.7, 2.71, 2.76, 2.76, 2.76]}, "next_atom_beyond_those_A": 3.68, "Voronoi_volume_A3": 14.5, "from_the_nearest_Rh_site_A": 0.02, "Bader_charge_e": -0.08}, "over_the_lowest_form_eV": {"r²SCAN": 0.1}}], "lowest_form_over_the_lowest_state_of_Pd_here_eV": {"r²SCAN": 0.0, "PBEsol": 0.0, "RPBE": 0.0}}, {"defect": "Pd in place of Rh, with one Rh vacancy", "searched": {"PET-MAD": {"starts": 103, "forms": 75, "paths": 224}, "r²SCAN": {"forms": 14, "paths": 12, "further_tops_looked_at": 7}}, "forms": [{"form": "A", "Pd": {"height_A": 1.01, "neighbours_A": {"Rh": [2.66, 2.69, 2.69, 2.71, 2.71, 2.73, 2.73, 2.77, 2.85, 2.85]}, "next_atom_beyond_those_A": 3.49, "Voronoi_volume_A3": 17.0, "from_the_nearest_Rh_site_A": 0.26, "Bader_charge_e": -0.05}, "emptiest_Rh_site_before_it_was_emptied": {"height_A": 1.27, "neighbours_A": {"Rh": [2.53, 2.65, 2.65, 2.65, 2.65, 2.66, 2.69, 2.69, 2.74, 2.74, 2.74]}, "next_atom_beyond_those_A": 3.69, "Voronoi_volume_A3": 14.1}, "nearest_atom_to_that_site_now_A": 2.28, "Pd_to_that_A": 2.28, "over_the_lowest_form_eV": {"r²SCAN": 0.0}}, {"form": "B", "Pd": {"height_A": 0.04, "neighbours_A": {"Rh": [2.68, 2.69, 2.69, 2.71, 2.71, 2.74, 2.74, 2.8, 2.8, 2.81, 2.81]}, "next_atom_beyond_those_A": 3.75, "Voronoi_volume_A3": 15.8, "from_the_nearest_Rh_site_A": 0.07, "Bader_charge_e": -0.1}, "emptiest_Rh_site_before_it_was_emptied": {"height_A": 1.27, "neighbours_A": {"Rh": [2.53, 2.65, 2.65, 2.65, 2.65, 2.66, 2.69, 2.69, 2.74, 2.74, 2.74]}, "next_atom_beyond_those_A": 3.69, "Voronoi_volume_A3": 14.1}, "nearest_atom_to_that_site_now_A": 2.44, "Pd_to_that_A": 2.66, "over_the_lowest_form_eV": {"r²SCAN": 0.07}}, {"form": "C", "Pd": {"height_A": 0.03, "neighbours_A": {"Rh": [2.69, 2.7, 2.71, 2.71, 2.72, 2.73, 2.73, 2.75, 2.75, 2.76, 2.78]}, "next_atom_beyond_those_A": 3.79, "Voronoi_volume_A3": 15.5, "from_the_nearest_Rh_site_A": 0.04, "Bader_charge_e": -0.1}, "emptiest_Rh_site_before_it_was_emptied": {"height_A": 1.27, "neighbours_A": {"Rh": [2.53, 2.65, 2.65, 2.65, 2.65, 2.66, 2.69, 2.69, 2.74, 2.74, 2.74]}, "next_atom_beyond_those_A": 3.69, "Voronoi_volume_A3": 14.1}, "nearest_atom_to_that_site_now_A": 2.42, "Pd_to_that_A": 2.7, "over_the_lowest_form_eV": {"r²SCAN": 0.09}}, {"form": "D", "Pd": {"height_A": 1.25, "neighbours_A": {"Rh": [2.54, 2.63, 2.63, 2.67, 2.7, 2.71, 2.72, 2.74, 2.78, 2.79]}, "next_atom_beyond_those_A": 3.52, "Voronoi_volume_A3": 15.7, "from_the_nearest_Rh_site_A": 0.09, "Bader_charge_e": -0.07}, "emptiest_Rh_site_before_it_was_emptied": {"height_A": 1.27, "neighbours_A": {"Rh": [2.53, 2.65, 2.65, 2.65, 2.65, 2.66, 2.69, 2.69, 2.74, 2.74, 2.74]}, "next_atom_beyond_those_A": 3.69, "Voronoi_volume_A3": 14.1}, "nearest_atom_to_that_site_now_A": 2.4, "Pd_to_that_A": 2.6, "over_the_lowest_form_eV": {"r²SCAN": 0.16}}, {"form": "E", "Pd": {"height_A": 1.24, "neighbours_A": {"Rh": [2.54, 2.67, 2.68, 2.68, 2.68, 2.69, 2.7, 2.71, 2.75, 2.77, 2.78]}, "next_atom_beyond_those_A": 3.67, "Voronoi_volume_A3": 14.5, "from_the_nearest_Rh_site_A": 0.02, "Bader_charge_e": -0.07}, "emptiest_Rh_site_before_it_was_emptied": {"height_A": 1.27, "neighbours_A": {"Rh": [2.53, 2.65, 2.65, 2.65, 2.65, 2.66, 2.69, 2.69, 2.74, 2.74, 2.74]}, "next_atom_beyond_those_A": 3.69, "Voronoi_volume_A3": 14.1}, "nearest_atom_to_that_site_now_A": 2.39, "Pd_to_that_A": 5.28, "over_the_lowest_form_eV": {"r²SCAN": 0.22}}, {"form": "F", "Pd": {"height_A": 1.23, "neighbours_A": {"Rh": [2.54, 2.67, 2.67, 2.68, 2.69, 2.69, 2.71, 2.71, 2.74, 2.75, 2.75]}, "next_atom_beyond_those_A": 3.66, "Voronoi_volume_A3": 14.4, "from_the_nearest_Rh_site_A": 0.03, "Bader_charge_e": -0.1}, "emptiest_Rh_site_before_it_was_emptied": {"height_A": 1.27, "neighbours_A": {"Rh": [2.53, 2.65, 2.65, 2.65, 2.65, 2.66, 2.69, 2.69, 2.74, 2.74, 2.74]}, "next_atom_beyond_those_A": 3.69, "Voronoi_volume_A3": 14.1}, "nearest_atom_to_that_site_now_A": 2.4, "Pd_to_that_A": 3.67, "over_the_lowest_form_eV": {"r²SCAN": 0.25}}, {"form": "G", "Pd": {"height_A": 1.22, "neighbours_A": {"Rh": [2.52, 2.66, 2.66, 2.67, 2.69, 2.7, 2.72, 2.73, 2.74, 2.77]}, "next_atom_beyond_those_A": 3.6, "Voronoi_volume_A3": 15.5, "from_the_nearest_Rh_site_A": 0.07, "Bader_charge_e": -0.09}, "emptiest_Rh_site_before_it_was_emptied": {"height_A": 0.0, "neighbours_A": {"Rh": [2.69, 2.69, 2.72, 2.72, 2.72, 2.72, 2.74, 2.74, 2.74, 2.74, 2.74, 2.74]}, "next_atom_beyond_those_A": 3.84, "Voronoi_volume_A3": 14.5}, "nearest_atom_to_that_site_now_A": 2.67, "Pd_to_that_A": 2.68, "over_the_lowest_form_eV": {"r²SCAN": 0.41}}, {"form": "H", "Pd": {"height_A": 1.23, "neighbours_A": {"Rh": [2.55, 2.67, 2.68, 2.69, 2.69, 2.69, 2.71, 2.71, 2.76, 2.77, 2.78]}, "next_atom_beyond_those_A": 3.67, "Voronoi_volume_A3": 14.5, "from_the_nearest_Rh_site_A": 0.04, "Bader_charge_e": -0.09}, "emptiest_Rh_site_before_it_was_emptied": {"height_A": 2.33, "neighbours_A": {"Rh": [2.65, 2.65, 2.66, 2.69, 2.69, 2.7, 2.7, 2.7, 2.71, 2.71, 2.72, 2.72]}, "next_atom_beyond_those_A": 3.78, "Voronoi_volume_A3": 13.8}, "nearest_atom_to_that_site_now_A": 2.57, "Pd_to_that_A": 5.09, "over_the_lowest_form_eV": {"r²SCAN": 0.48}}], "lowest_form_over_the_lowest_state_of_Pd_here_eV": {"r²SCAN": 1.42, "PBEsol": 1.63, "RPBE": 1.31}, "main_hops": [{"hop": 1, "between_forms": ["D", "D"], "atoms_that_move_A": [["Pd", 2.51]], "Pd_at_the_top": {"height_A": 1.03, "neighbours_A": {"Rh": [2.49, 2.55, 2.57, 2.61, 2.64, 2.82, 2.85, 3.02, 3.05]}, "next_atom_beyond_those_A": 3.51, "Voronoi_volume_A3": 17.2, "Bader_charge_e": -0.04}, "top_over_its_two_ends_eV": {"r²SCAN": [0.52, 0.52]}, "top_over_the_lowest_form_eV": {"r²SCAN": 0.68}}, {"hop": 2, "between_forms": ["A", "F"], "atoms_that_move_A": [["Rh", 2.6]], "Rh_at_the_top": {"height_A": 1.05, "neighbours_A": {"Rh": [2.46, 2.54, 2.55, 2.68, 2.72, 2.92, 2.94], "Pd": [2.54]}, "next_atom_beyond_those_A": 3.2, "Voronoi_volume_A3": 16.8, "Bader_charge_e": 0.06}, "top_over_its_two_ends_eV": {"r²SCAN": [1.0, 0.75]}, "top_over_the_lowest_form_eV": {"r²SCAN": 1.0}}, {"hop": 3, "between_forms": ["C", "G"], "atoms_that_move_A": [["Pd", 2.64]], "Pd_at_the_top": {"height_A": 0.75, "neighbours_A": {"Rh": [2.44, 2.45, 2.48, 2.6, 2.81, 2.86, 2.88]}, "next_atom_beyond_those_A": 3.34, "Voronoi_volume_A3": 17.9, "Bader_charge_e": -0.03}, "top_over_its_two_ends_eV": {"r²SCAN": [1.54, 1.22]}, "top_over_the_lowest_form_eV": {"r²SCAN": 1.63}}, {"hop": 4, "between_forms": ["one that isn't listed", "C"], "atoms_that_move_A": [["Rh", 2.62]], "Rh_at_the_top": {"height_A": 1.75, "neighbours_A": {"Rh": [2.46, 2.48, 2.5], "Pd": [2.52]}, "next_atom_beyond_those_A": 2.83, "Voronoi_volume_A3": 17.1, "Bader_charge_e": 0.05}, "top_over_the_lowest_form_eV": {"r²SCAN": 1.85}}, {"hop": 5, "between_forms": ["E", "H"], "atoms_that_move_A": [["Rh", 2.53]], "Rh_at_the_top": {"height_A": 1.61, "neighbours_A": {"Rh": [2.42, 2.43, 2.49, 2.56, 2.74, 2.85]}, "next_atom_beyond_those_A": 3.08, "Voronoi_volume_A3": 17.2, "Bader_charge_e": 0.07}, "top_over_its_two_ends_eV": {"r²SCAN": [1.66, 1.41]}, "top_over_the_lowest_form_eV": {"r²SCAN": 1.88}}, {"hop": 6, "between_forms": ["F", "H"], "atoms_that_move_A": [["Rh", 2.55]], "Rh_at_the_top": {"height_A": 1.74, "neighbours_A": {"Rh": [2.48, 2.49, 2.5, 2.5]}, "next_atom_beyond_those_A": 2.86, "Voronoi_volume_A3": 16.9, "Bader_charge_e": 0.05}, "top_over_its_two_ends_eV": {"r²SCAN": [1.67, 1.44]}, "top_over_the_lowest_form_eV": {"r²SCAN": 1.91}}], "lowest_route_along_[1-10]": {"hops_in_a_repeat": 5, "repeat_A": {"[1-10]": 2.69, "[33-2]": 0.0}, "highest_hop": 2, "migration_barrier_eV": {"r²SCAN": 1.0, "PBEsol": 1.04, "RPBE": 0.93}}, "lowest_route_along_[33-2]": {"hops_in_a_repeat": 12, "repeat_A": {"[1-10]": 1.34, "[33-2]": 4.46}, "highest_hop": 6, "migration_barrier_eV": {"r²SCAN": 1.91, "PBEsol": 2.01, "RPBE": 1.77}}}, {"defect": "Pd as an interstitial, or on a site beside an interstitial Rh atom", "not_calculated": "The learned potential put this defect's forms, and any routes that it found, over 1 eV above another's."}], "result": {"in the perfect crystal": {"carried_in_r²SCAN_by": "Pd in place of Rh, with one Rh vacancy", "activation_energy_eV": {"r²SCAN": 3.57, "PBEsol": 3.94, "RPBE": 3.31}}, "along [1-10]": {"carried_in_r²SCAN_by": "Pd in place of Rh, with one Rh vacancy", "activation_energy_eV": {"r²SCAN": 2.42, "PBEsol": 2.66, "RPBE": 2.24}}, "along [33-2]": {"carried_in_r²SCAN_by": "Pd in place of Rh, with one Rh vacancy", "activation_energy_eV": {"r²SCAN": 3.34, "PBEsol": 3.64, "RPBE": 3.08}}, "segregation_energy_eV_negative_if_bound": {"r²SCAN": -0.17, "PBEsol": -0.16, "RPBE": -0.16}, "easiest_top_over_the_lowest_state_in_the_perfect_crystal_eV": {"r²SCAN": 2.25, "PBEsol": 2.5, "RPBE": 2.08}, "easiest_direction_less_the_perfect_crystal_eV": {"r²SCAN": -1.15, "PBEsol": -1.28, "RPBE": -1.07}, "agreement": "The methods agree on the sign. In r²SCAN, PBEsol and RPBE the activation energy is lower along the boundary. They span 0.21 eV, or 16% of the largest.", "with_the_segregation_energy_counted": {"about": "That difference plus the segregation energy is the change in the activation energy of the flux of Pd, while it's dilute and in equilibrium with the perfect crystal. A strongly bound one soon fills its sites, and then gains less.", "easiest_direction_less_the_perfect_crystal_eV": {"r²SCAN": -1.31, "PBEsol": -1.44, "RPBE": -1.23}, "agreement": "The methods agree on the sign. In r²SCAN, PBEsol and RPBE that flux has a lower activation energy along the boundary. They span 0.21 eV, or 15% of the largest."}, "log10_rates": {"about": "The common logarithm of (kT/h) exp(−E/kT), per second, with that activation energy as E. The prefactor is assumed, and entropies and correlation are left out, so it may be off by a few powers of ten.", "at_100_C": {"easiest direction": {"r²SCAN": -19.8, "PBEsol": -23.0, "RPBE": -17.4, "spread": 5.6}, "perfect crystal": {"r²SCAN": -35.3, "PBEsol": -40.3, "RPBE": -31.8, "spread": 8.5}}, "at_400_C": {"easiest direction": {"r²SCAN": -5.0, "PBEsol": -6.8, "RPBE": -3.6, "spread": 3.2}, "perfect crystal": {"r²SCAN": -13.6, "PBEsol": -16.4, "RPBE": -11.6, "spread": 4.8}}}}, "structures": {"of": "Pd in place of Rh, with one Rh vacancy, at the boundary, relaxed in r²SCAN", "cell_A": [[9.4061, 4.4566, 0.0], [0.0, 8.9132, 0.0], [0.0, 0.0, 27.7499]], "boundary_at_z_A": 13.87, "symbols": "Rh Rh Rh Rh Rh Rh Rh Rh Rh Rh Rh Rh Rh Rh Rh Rh Rh Rh Rh Rh Rh Rh Rh Rh Rh Rh Rh Rh Rh Rh Rh Rh Rh Rh Rh Rh Rh Rh Rh Rh Rh Rh Rh Rh Rh Rh Rh Rh Rh Rh Rh Rh Rh Rh Rh Rh Rh Rh Rh Rh Rh Rh Rh Rh Rh Rh Rh Rh Rh Rh Rh Rh Rh Rh Rh Rh Rh Rh Rh Rh Rh Rh Rh Rh Rh Rh Rh Rh Rh Rh Rh Rh Rh Rh Rh Rh Rh Rh Rh Rh Rh Rh Rh Rh Rh Rh Rh Rh Rh Rh Rh Rh Rh Rh Rh Rh Rh Rh Rh Rh Rh Rh Rh Rh Rh Rh Rh Rh Rh Rh Rh Rh Rh Rh Rh Rh Rh Rh Rh Rh Rh Rh Rh Rh Rh Rh Rh Rh Rh Rh Rh Rh Rh Rh Rh Rh Rh Rh Rh Rh Rh Rh Rh Rh Rh Rh Pd", "lowest_form_A": [[1.34, 3.24, 0.0], [2.69, 1.21, 1.27], [2.69, 1.21, 26.48], [2.69, 7.7, 0.0], [4.03, 5.67, 1.27], [4.03, 5.67, 26.48], [4.03, 12.15, 0.0], [5.38, 10.12, 1.27], [5.38, 10.12, 26.48], [5.38, 7.7, 0.0], [6.72, 5.67, 1.27], [6.72, 5.67, 26.48], [6.72, 12.15, 0.0], [8.06, 10.12, 1.27], [8.06, 10.12, 26.48], [8.06, 7.7, 0.0], [9.41, 5.67, 1.27], [9.41, 5.67, 26.48], [9.41, 12.15, 0.0], [10.75, 10.12, 1.27], [10.75, 10.12, 26.48], [2.69, 3.65, 2.33], [1.34, 1.63, 3.51], [1.34, 4.05, 4.65], [2.68, 2.03, 5.8], [1.34, 0.0, 6.95], [1.34, 2.44, 8.1], [2.68, 0.41, 9.24], [2.68, 2.84, 10.39], [1.34, 0.83, 11.58], [2.68, 1.2, 13.9], [1.34, 0.85, 16.17], [2.66, 2.84, 17.34], [2.68, 0.41, 18.51], [1.34, 2.44, 19.65], [1.34, 0.0, 20.8], [2.68, 2.03, 21.95], [1.34, 4.05, 23.1], [1.34, 1.63, 24.24], [2.69, 3.65, 25.42], [4.03, 8.11, 2.33], [2.69, 6.08, 3.51], [2.69, 8.51, 4.65], [4.03, 6.48, 5.8], [2.68, 4.46, 6.95], [2.69, 6.89, 8.09], [4.03, 4.87, 9.24], [4.03, 7.29, 10.37], [2.68, 5.28, 11.56], [2.7, 7.71, 12.62], [4.02, 5.66, 13.88], [2.7, 7.71, 15.14], [2.66, 5.25, 16.18], [4.03, 7.29, 17.38], [4.03, 4.86, 18.51], [2.69, 6.89, 19.66], [2.68, 4.46, 20.8], [4.03, 6.48, 21.95], [2.69, 8.51, 23.1], [2.69, 6.08, 24.24], [4.03, 8.1, 25.42], [5.37, 12.56, 2.33], [4.03, 10.54, 3.51], [4.03, 12.97, 4.65], [5.37, 10.94, 5.81], [4.03, 8.92, 6.94], [4.02, 11.35, 8.1], [5.37, 9.32, 9.24], [5.37, 11.75, 10.38], [4.02, 9.73, 11.56], [4.04, 12.16, 12.62], [5.37, 10.13, 13.88], [3.99, 12.16, 15.14], [4.01, 9.74, 16.2], [5.36, 11.75, 17.37], [5.37, 9.31, 18.51], [4.03, 11.35, 19.65], [4.03, 8.91, 20.81], [5.36, 10.94, 21.94], [4.03, 12.97, 23.1], [4.03, 10.54, 24.24], [5.37, 12.56, 25.42], [6.72, 8.11, 2.33], [5.37, 6.08, 3.51], [5.37, 8.51, 4.65], [6.72, 6.49, 5.81], [5.37, 4.46, 6.95], [5.37, 6.89, 8.09], [6.72, 4.86, 9.24], [6.72, 7.29, 10.38], [5.37, 5.27, 11.56], [5.37, 7.71, 12.61], [6.71, 5.67, 13.88], [5.38, 7.71, 15.14], [5.37, 5.27, 16.2], [6.73, 7.29, 17.37], [6.72, 4.85, 18.51], [5.38, 6.89, 19.66], [5.37, 4.46, 20.8], [6.72, 6.48, 21.94], [5.37, 8.51, 23.1], [5.38, 6.08, 24.24], [6.72, 8.11, 25.42], [8.06, 12.56, 2.33], [6.72, 10.54, 3.51], [6.72, 12.97, 4.65], [8.06, 10.94, 5.8], [6.72, 8.92, 6.95], [6.72, 11.35, 8.09], [8.06, 9.32, 9.24], [8.06, 11.74, 10.37], [6.72, 9.72, 11.56], [6.72, 12.16, 12.61], [8.07, 10.12, 13.88], [6.7, 12.17, 15.14], [6.72, 9.72, 16.2], [8.06, 11.74, 17.38], [8.06, 9.32, 18.51], [6.72, 11.34, 19.66], [6.72, 8.91, 20.8], [8.06, 10.94, 21.95], [6.72, 12.97, 23.1], [6.72, 10.54, 24.24], [8.06, 12.56, 25.42], [9.4, 8.11, 2.33], [8.06, 6.09, 3.51], [8.06, 8.51, 4.65], [9.4, 6.48, 5.8], [8.06, 4.46, 6.94], [8.07, 6.89, 8.1], [9.41, 4.87, 9.24], [9.41, 7.3, 10.39], [8.07, 5.28, 11.56], [8.05, 7.7, 12.62], [9.4, 5.66, 13.9], [8.1, 7.7, 15.14], [8.08, 5.29, 16.2], [9.43, 7.3, 17.35], [9.41, 4.87, 18.51], [8.07, 6.89, 19.65], [8.06, 4.46, 20.81], [9.4, 6.48, 21.95], [8.06, 8.51, 23.1], [8.06, 6.08, 24.24], [9.4, 8.11, 25.42], [10.75, 12.56, 2.33], [9.4, 10.54, 3.51], [9.4, 12.97, 4.65], [10.75, 10.94, 5.8], [9.41, 8.92, 6.95], [9.41, 11.35, 8.09], [10.75, 9.32, 9.25], [10.75, 11.75, 10.38], [9.41, 9.73, 11.56], [9.39, 12.17, 12.62], [10.75, 10.2, 13.89], [9.39, 12.17, 15.14], [9.43, 9.7, 16.18], [10.75, 11.75, 17.36], [10.75, 9.33, 18.49], [9.4, 11.35, 19.66], [9.41, 8.91, 20.8], [10.75, 10.94, 21.95], [9.4, 12.96, 23.1], [9.4, 10.54, 24.24], [10.75, 12.56, 25.42], [1.34, 3.29, 12.86]], "top_of_the_easiest_route_A": [[1.34, 3.24, 0.0], [2.69, 1.21, 1.27], [2.69, 1.21, 26.48], [2.69, 7.7, 0.0], [4.03, 5.67, 1.27], [4.03, 5.67, 26.48], [4.03, 12.15, 0.0], [5.38, 10.12, 1.27], [5.38, 10.12, 26.48], [5.38, 7.7, 0.0], [6.72, 5.67, 1.27], [6.72, 5.67, 26.48], [6.72, 12.15, 0.0], [8.06, 10.12, 1.27], [8.06, 10.12, 26.48], [8.06, 7.7, 0.0], [9.41, 5.67, 1.27], [9.41, 5.67, 26.48], [9.41, 12.15, 0.0], [10.75, 10.12, 1.27], [10.75, 10.12, 26.48], [2.68, 3.64, 2.33], [1.34, 1.62, 3.51], [1.34, 4.04, 4.65], [2.68, 2.01, 5.8], [1.33, -0.02, 6.94], [1.33, 2.41, 8.11], [2.67, 0.37, 9.24], [2.68, 2.8, 10.38], [1.33, 0.75, 11.54], [2.71, 1.09, 13.82], [1.38, 0.93, 16.14], [2.72, 2.88, 17.4], [2.7, 0.46, 18.52], [1.35, 2.46, 19.66], [1.35, 0.03, 20.81], [2.7, 2.04, 21.96], [1.35, 4.07, 23.1], [1.35, 1.64, 24.24], [2.69, 3.65, 25.42], [4.03, 8.1, 2.33], [2.68, 6.08, 3.51], [2.68, 8.49, 4.65], [4.02, 6.46, 5.8], [2.67, 4.44, 6.95], [2.67, 6.86, 8.09], [4.02, 4.83, 9.25], [4.01, 7.25, 10.38], [2.68, 5.22, 11.56], [2.67, 7.63, 12.61], [4.01, 5.62, 13.91], [2.71, 7.74, 15.14], [2.72, 5.38, 16.3], [4.06, 7.36, 17.39], [4.06, 4.91, 18.52], [2.7, 6.92, 19.66], [2.7, 4.48, 20.81], [4.04, 6.5, 21.95], [2.69, 8.52, 23.1], [2.69, 6.09, 24.24], [4.03, 8.11, 25.42], [5.37, 12.56, 2.33], [4.03, 10.53, 3.51], [4.02, 12.95, 4.65], [5.36, 10.92, 5.8], [4.02, 8.89, 6.94], [4.01, 11.32, 8.11], [5.36, 9.29, 9.24], [5.34, 11.72, 10.4], [4.01, 9.69, 11.56], [4.01, 12.11, 12.77], [5.39, 10.12, 13.88], [2.42, 12.28, 14.92], [4.03, 9.82, 16.17], [5.37, 11.78, 17.36], [5.39, 9.36, 18.51], [4.05, 11.38, 19.66], [4.04, 8.94, 20.81], [5.38, 10.96, 21.96], [4.04, 12.98, 23.1], [4.04, 10.55, 24.24], [5.38, 12.57, 25.42], [6.72, 8.1, 2.33], [5.37, 6.07, 3.51], [5.37, 8.49, 4.65], [6.71, 6.46, 5.8], [5.36, 4.44, 6.95], [5.36, 6.86, 8.09], [6.7, 4.83, 9.24], [6.69, 7.25, 10.37], [5.34, 5.22, 11.58], [5.36, 7.66, 12.62], [6.7, 5.64, 13.89], [5.39, 7.73, 15.14], [5.38, 5.27, 16.2], [6.73, 7.31, 17.37], [6.74, 4.88, 18.51], [5.39, 6.92, 19.66], [5.39, 4.48, 20.81], [6.73, 6.5, 21.94], [5.38, 8.52, 23.1], [5.38, 6.1, 24.24], [6.72, 8.11, 25.42], [8.06, 12.56, 2.33], [6.71, 10.53, 3.51], [6.71, 12.95, 4.65], [8.05, 10.92, 5.8], [6.71, 8.89, 6.94], [6.7, 11.32, 8.1], [8.04, 9.29, 9.24], [8.04, 11.71, 10.38], [6.69, 9.69, 11.56], [6.69, 12.13, 12.63], [8.07, 10.1, 13.89], [6.7, 12.18, 15.15], [6.72, 9.76, 16.2], [8.08, 11.76, 17.37], [8.07, 9.34, 18.51], [6.73, 11.37, 19.66], [6.72, 8.94, 20.81], [8.06, 10.96, 21.94], [6.73, 12.98, 23.1], [6.72, 10.55, 24.24], [8.06, 12.57, 25.42], [9.4, 8.1, 2.33], [8.06, 6.07, 3.51], [8.05, 8.49, 4.65], [9.4, 6.46, 5.8], [8.05, 4.43, 6.94], [8.04, 6.86, 8.09], [9.39, 4.83, 9.24], [9.37, 7.26, 10.36], [8.05, 5.24, 11.56], [8.01, 7.67, 12.62], [9.38, 5.64, 13.88], [8.1, 7.71, 15.14], [8.09, 5.3, 16.2], [9.44, 7.33, 17.35], [9.43, 4.9, 18.5], [8.08, 6.92, 19.66], [8.08, 4.48, 20.81], [9.42, 6.5, 21.95], [8.07, 8.53, 23.1], [8.07, 6.1, 24.24], [9.41, 8.11, 25.42], [10.74, 12.56, 2.33], [9.4, 10.53, 3.51], [9.4, 12.95, 4.65], [10.74, 10.92, 5.8], [9.4, 8.89, 6.95], [9.39, 11.32, 8.09], [10.74, 9.29, 9.25], [10.73, 11.71, 10.37], [9.38, 9.71, 11.55], [9.38, 12.12, 12.62], [10.76, 10.11, 13.92], [9.41, 12.19, 15.14], [9.44, 9.72, 16.19], [10.76, 11.8, 17.37], [10.75, 9.36, 18.52], [9.41, 11.38, 19.66], [9.41, 8.94, 20.81], [10.76, 10.96, 21.95], [9.41, 12.98, 23.1], [9.41, 10.55, 24.24], [10.75, 12.57, 25.42], [1.27, 3.2, 12.67]]}, "run_times": ["search for forms and paths on the learned potential PET-MAD, 13 runs (107 to 168 atoms): 2 to 2,401 s each on 8 vCPUs (AMD EPYC, Intel Xeon).", "search for forms and paths on the learned potential PET-MAD, 2 runs (167 to 169 atoms): 899 to 6,436 s each on 16 vCPUs (AMD EPYC, Intel Xeon).", "force constants on the learned potential PET-MAD, from which DFT's optimiser starts, 13 runs (167 to 168 atoms): 56 to 220 s each on 8 vCPUs (AMD EPYC, Intel Xeon).", "r²SCAN relaxations of forms, paths and saddles in the DFT code, 14 runs (167 to 168 atoms): 13 to 89 s each on one H100.", "r²SCAN single point, with a search for lower electronic states, in the DFT code, 22 runs (107 to 168 atoms): 35 to 112 s each on one H100.", "PBEsol stresses of the perfect crystal, for its lattice, in the DFT code (1 atoms): 6 s on 16 vCPUs (AMD EPYC).", "PBEsol single point, with a search for lower electronic states, in the DFT code, 6 runs (167 to 168 atoms): 31 to 41 s each on one H100.", "RPBE stresses of the perfect crystal, for its lattice, in the DFT code (1 atoms): 5 s on 16 vCPUs (AMD EPYC).", "RPBE single point, with a search for lower electronic states, in the DFT code, 5 runs (167 to 168 atoms): 35 to 38 s each on one H100.", "r²SCAN single point, with a search for lower electronic states, in the DFT code, 2 runs (108 to 168 atoms): 39 to 84 s each on one H200.", "RPBE single point, with a search for lower electronic states, in the DFT code (168 atoms): 39 s on one H200.", "r²SCAN relaxations of forms, paths and saddles in the DFT code, 6 runs (107 to 108 atoms): 203 to 641 s each on 8 vCPUs (AMD EPYC, AMD EPYC 9755, Intel Xeon 6975P-C).", "PBEsol single point, with a search for lower electronic states, in the DFT code, 4 runs (107 to 108 atoms): 139 to 616 s each on 8 vCPUs (AMD EPYC, AMD EPYC 9755, Intel Xeon 6975P-C).", "RPBE single point, with a search for lower electronic states, in the DFT code, 4 runs (107 to 108 atoms): 259 to 652 s each on 8 vCPUs (AMD EPYC, AMD EPYC 9755)."]}